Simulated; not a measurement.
{"formula": "CaPd2Ga3", "space_group": "P6/mmm", "property": "orbital make-up of the electronic states", "method": {"name": "r²SCAN, with Löwdin's projections of the states", "program": "our DFT code", "known_error": "In our tests on 61 crystals, our DFT code and VASP agreed within 0.05 eV on a centre and 1 point on a share nine times in ten, but another choice of orbitals often changes a share by 10 to 60% of itself, and typically moves a centre by 0.1 eV, or by 0.3 for an early metal's d and 0.7 for a metal's p."}, "notes": ["Our DFT code projects the states on free atoms' orbitals, made orthogonal by Löwdin's method, and our own script averages over energy, so counts and shares are approximate.", "A shell's centre is the mean energy of the middle 80% of its filled states, over all its element's atoms, and its marks are the means around their 10% and 90% points. Its count includes its share of the bonds, so a formally empty shell has one too.", "Energies are from the Fermi level, and states are counted down to −12 eV, or −17 for Ga 4s and Ga 4p. A shell may have gaps between its marks, so its centre is a mean and needn't be a level. Weight in a distant band can pull a mark far out, and the centre too.", "Densities of states are of both spins, and are converged to about 5%, except beside narrow peaks and in dips. Those at the Fermi level are averaged over about 0.1 eV, so beside a steep edge they take in its tail.", "The rest of the states lies in shells that aren't named, such as most elements' outer s, or in no orbital, as between the atoms. Most metals' empty p shells aren't projected on, so their neighbours' counts and shares take in part of that weight.", "The empty d shell of Ca is projected on for the shares, and not for the counts.", "The d shell of Ca is wide enough to take in part of the neighbours' states, so its weight at the Fermi level can be too high."], "caution": "The crystal's structure or ground state is in some doubt; see the notes after the results.", "values": {"filled_shells": {"Pd 4d": {"electrons_per_atom": 9.3, "centre_eV": -3.77, "lower_mark_eV": -5.4, "upper_mark_eV": -2.3}, "Ga 4s": {"electrons_per_atom": 1.1, "centre_eV": -7.08, "lower_mark_eV": -9.6, "upper_mark_eV": -2.0}, "Ga 4p": {"electrons_per_atom": 2.3, "centre_eV": -3.46, "lower_mark_eV": -7.7, "upper_mark_eV": -0.6}}, "states_at_the_fermi_level_per_eV_per_atom": 0.34, "mean_states_per_eV_per_atom_in_ranges_from_the_fermi_level": {"−1.5 to 0 eV": 0.41, "−0.3 to 0 eV": 0.34, "0 to 0.3 eV": 0.37, "0 to 1.5 eV": 0.34}, "shares_at_the_fermi_level_percent": {"Ga 4p": 47, "Pd 4d": 18, "Ca 3d": 17, "Ga 4s": 9, "the rest": 10}, "states_at_the_fermi_level_per_eV_per_atom_of_its_element": {"Ca 3d": 0.34, "Pd 4d": 0.18, "Ga 4s": 0.061, "Ga 4p": 0.32}}, "structure": {"cell": {"a": 9.341, "c": 4.247}, "sites": [["Ca", "1a", 0, 0, 0], ["Ca", "2d", "1/3", "2/3", 0.5], ["Pd", "6l", 0.1839, 0.3678, 0], ["Ga", "3f", 0.5, 0, 0], ["Ga", "6k", 0.3006, 0, 0.5]], "relaxed_in": "r²SCAN", "starting_structure": "a guess, made by putting other elements into another crystal's structure, and relaxing or resizing it with learned potentials"}, "ground_state": {"method": "r²SCAN", "program": "our DFT code", "energy_above_hull_meV_per_atom": 16, "magnetic_order": "none"}, "notes_on_the_results": {"notes": ["Within 1.5 eV of the Fermi level the density of states, per eV and atom and averaged over about 0.1 eV, is highest (0.59) at −1.15 eV. It stays above half of that from −1.88 to −0.48 eV, which reaches beyond those 1.5 eV. Within 1.5 eV of the Fermi level it is lowest (0.28) at −0.30 eV.", "The remaining notes are on the crystal's structure and ground state.", "Learned potentials relaxed some other structures of this formula and put them higher, and DFT didn't calculate them, so one may still be lower."]}, "run_times": {"this_property": ["Our DFT code, r²SCAN single point with density of states, 2 runs (18 atoms, 225 k-points, 1,024-point k-mesh for the density of states): 57 s each on 16 vCPUs (Intel Xeon).", "Of these, the runs added for the analysis of the shells (methods run: r²SCAN) used 15 vCPU-minutes.", "Of these, the runs added for the analysis of the Fermi level (methods run: r²SCAN) used 15 vCPU-minutes.", "A calculation may also rest on runs that weren't added for it."]}}